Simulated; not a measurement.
{"series": "Adsorption of the compounds MCl4 on bare tetragonal SrTiO₃(001), SrO-ended", "what_changes": "the central atom M", "about": "These values are gathered from the members' own records, and the series may have further members that aren't given here. A pair of members is compared in the methods that have both. The methods disagree on it if two put it in opposite orders, each by more than any stated margin, and it's otherwise too close to tell if one is within that margin. Signs are counted likewise. A percentage is null where the mean size is within the margin. Agreement between methods doesn't show that they're right.", "quantities": [{"quantity": "adsorption energy, in eV", "methods_and_checks": ["Plane-wave PAW DFT, with one adsorbate in a periodic slab's cell. A learned potential proposed the poses, r²SCAN+rVV10 relaxed the best, and the other functionals took its lowest structure, which they relaxed again on metals and left as it was elsewhere, so another form may be lower in them. Each value is for the lowest structure found in which the adsorbate stays whole, counted from the clean slab and the free adsorbate, and is negative for binding. A member that reacted in every start, or in effect in its lowest structure, is missing. Reactions weren't searched for and no barrier was calculated, so a member with no remark on a lower product may be only metastable too. Members can also differ in their cell, as each one's coverage shows, and unlike surfaces in their slab's thickness and in how fully they're ended."], "members": [{"member": "SiCl4", "note": "0.8 per nm²; Si bonded to the surface's O at 1.60 Å, with 1 Ti–O bond of the slab opened; its class is unchecked against measurements", "r²SCAN+rVV10": -3.31, "rev-vdW-DF2": -3.06, "RPBE-D3": -3.1, "HSE06-D3": -3.73, "ωB97M-V": -3.44}, {"member": "TiCl4", "note": "0.8 per nm²; Ti bonded to the surface's O at 1.70 Å, with 1 Ti–O bond of the slab opened; its class is unchecked against measurements", "r²SCAN+rVV10": -4.5, "rev-vdW-DF2": -4.09, "RPBE-D3": -4.27, "HSE06-D3": -5.03, "ωB97M-V": -4.75}, {"member": "ZrCl4", "note": "0.8 per nm²; Zr bonded to the surface's O at 1.85 Å, with 1 Ti–O bond of the slab opened; its class is unchecked against measurements", "r²SCAN+rVV10": -4.58, "rev-vdW-DF2": -4.18, "RPBE-D3": -4.3, "HSE06-D3": -5.07, "ωB97M-V": -4.8}, {"member": "HfCl4", "note": "0.8 per nm²; Hf bonded to the surface's O at 1.85 Å, with 1 Ti–O bond of the slab opened; its class is unchecked against measurements", "r²SCAN+rVV10": -4.56, "rev-vdW-DF2": -4.15, "RPBE-D3": -4.2, "HSE06-D3": -5.0, "ωB97M-V": -4.73}], "agreement": {"margin": 0.05, "all methods": {"on_each_member's_sign": {"agree": 4, "disagree": 0}, "on_each_pair's_order": {"agree": 3, "disagree": 1, "too_close_to_tell": 2}}, "rev-vdW-DF2 against r²SCAN+rVV10": {"on_each_member's_sign": {"agree": 4, "disagree": 0}, "on_each_pair's_order": {"agree": 5, "disagree": 0, "too_close_to_tell": 1}, "mean_difference": 0.367, "mean_absolute_difference_as_percent_of_the_mean_size": 8.7, "mean_absolute_difference_in_changes_between_members_as_percent_of_their_mean_size": 12.7}, "RPBE-D3 against r²SCAN+rVV10": {"on_each_member's_sign": {"agree": 4, "disagree": 0}, "on_each_pair's_order": {"agree": 3, "disagree": 1, "too_close_to_tell": 2}, "mean_difference": 0.27, "mean_absolute_difference_as_percent_of_the_mean_size": 6.4, "mean_absolute_difference_in_changes_between_members_as_percent_of_their_mean_size": 12.9}, "HSE06-D3 against r²SCAN+rVV10": {"on_each_member's_sign": {"agree": 4, "disagree": 0}, "on_each_pair's_order": {"agree": 3, "disagree": 0, "too_close_to_tell": 3}, "mean_difference": -0.47, "mean_absolute_difference_as_percent_of_the_mean_size": 11.1, "mean_absolute_difference_in_changes_between_members_as_percent_of_their_mean_size": 9.8}, "ωB97M-V against r²SCAN+rVV10": {"on_each_member's_sign": {"agree": 4, "disagree": 0}, "on_each_pair's_order": {"agree": 3, "disagree": 0, "too_close_to_tell": 3}, "mean_difference": -0.193, "mean_absolute_difference_as_percent_of_the_mean_size": 4.5, "mean_absolute_difference_in_changes_between_members_as_percent_of_their_mean_size": 10.6}}}]}